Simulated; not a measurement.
{"series": "Reactions of Mo(CH2CHCHCH2)2 in the gas: oxidative addition", "what_changes": "the other molecule", "about": "These values are gathered from the members' own records, and the series may have further members that aren't given here. A pair of members is compared in the methods that have both. The methods disagree on it if two put it in opposite orders, each by more than any stated margin, and it's otherwise too close to tell if one is within that margin. Signs are counted likewise. A percentage is null where the mean size is within the margin. Agreement between methods doesn't show that they're right.", "quantities": [{"quantity": "the reaction's enthalpy at 298 K, in kJ/mol", "methods_and_checks": ["Single points in def2-TZVPD in PySCF, on ωB97X-D3(BJ) structures (or in a few cases ωB97X-V's) that the learned potential OrbMol-v2 proposed, with harmonic thermal terms. Each is one reaction of free molecules in the gas, which was listed by rule, and the pair may react faster in another way. Against measurements on small molecules, ωB97M-V missed three of our five marks. Its reaction enthalpies are off by 7 kJ/mol on average (8%) in 27 cases with no transition metal, which passed, and by 20 (24%) in 14 with one, which missed. Its 16 rates of abstraction are off threefold on average, which passed. Its 12 other rates are off twentyfold, and their changes between like cases by 106%, which missed. The worst are its only two of transition metals: Ti(NMe2)4 with NH3 is ten million times too slow, for no known reason, and Fe(CO)4 with H2, which changes spin, 20,000 times too fast. Its 20 activation energies are off by 7 kJ/mol (42%), which missed. In that order CCSD(T), which lacks that Ti case, is off by 6%, 16%, elevenfold, eightfold and 21%. Four more cases have no calculated rate. Nearly all the rates are of silanes and germanes, and none is of Mo, W, Ru, Rh or Ir, nor of an exchange between centres, a silylation, an addition to an oxo or a transfer of O."], "members": [{"member": "Mo(CH2CHCHCH2)2 + CH3CH2I → Mo(CH2CHCHCH2)2(C2H5)I (Mo(CH2CHCHCH2)2 as a triplet)", "note": "Its own record has doubts.", "ωB97M-V": -158.6, "PW6B95-D3(BJ)": -178.0, "PBE0-D3(BJ)": -156.1, "r²SCAN-D4": -156.3}, {"member": "Mo(CH2CHCHCH2)2 + CH4 → MoH(CH2CHCHCH2)2(CH3) (Mo(CH2CHCHCH2)2 as a triplet)", "note": "Its own record has doubts.", "ωB97M-V": -15.6, "PW6B95-D3(BJ)": -14.8, "PBE0-D3(BJ)": -13.7, "r²SCAN-D4": -23.7}, {"member": "Mo(CH2CHCHCH2)2 + H2 → MoH2(CH2CHCHCH2)2 (Mo(CH2CHCHCH2)2 as a triplet)", "note": "Its own record has doubts.", "ωB97M-V": -106.1, "PW6B95-D3(BJ)": -103.8, "PBE0-D3(BJ)": -107.0, "r²SCAN-D4": -110.1}, {"member": "Mo(CH2CHCHCH2)2 + H2O → MoH(CH2CHCHCH2)2(OH) (Mo(CH2CHCHCH2)2 as a triplet)", "note": "Its own record has doubts.", "ωB97M-V": -104.2, "PW6B95-D3(BJ)": -107.8, "PBE0-D3(BJ)": -97.1, "r²SCAN-D4": -121.3}, {"member": "Mo(CH2CHCHCH2)2 + HCl → MoH(CH2CHCHCH2)2Cl (Mo(CH2CHCHCH2)2 as a triplet)", "note": "Its own record has doubts.", "ωB97M-V": -164.3, "PW6B95-D3(BJ)": -171.4, "PBE0-D3(BJ)": -162.0, "r²SCAN-D4": -174.6}, {"member": "Mo(CH2CHCHCH2)2 + HI → MoH(CH2CHCHCH2)2I (Mo(CH2CHCHCH2)2 as a triplet)", "note": "Its own record has doubts.", "ωB97M-V": -178.0, "PW6B95-D3(BJ)": -188.9, "PBE0-D3(BJ)": -180.9, "r²SCAN-D4": -184.0}, {"member": "Mo(CH2CHCHCH2)2 + N2H4 → Mo(CH2CHCHCH2)2(NH2)2 (Mo(CH2CHCHCH2)2 as a triplet)", "note": "Its own record has doubts.", "ωB97M-V": -239.3, "PW6B95-D3(BJ)": -244.0, "PBE0-D3(BJ)": -234.4, "r²SCAN-D4": -268.5}, {"member": "Mo(CH2CHCHCH2)2 + NH3 → MoH(CH2CHCHCH2)2(NH2) (Mo(CH2CHCHCH2)2 as a triplet)", "note": "Its own record has doubts.", "ωB97M-V": -92.6, "PW6B95-D3(BJ)": -96.5, "PBE0-D3(BJ)": -88.3, "r²SCAN-D4": -105.5}, {"member": "Mo(CH2CHCHCH2)2 + Si2H6 → Mo(CH2CHCHCH2)2(SiH3)2 (Mo(CH2CHCHCH2)2 as a triplet)", "note": "Its own record has doubts.", "ωB97M-V": -157.2, "PW6B95-D3(BJ)": -167.1, "PBE0-D3(BJ)": -152.7, "r²SCAN-D4": -134.3}, {"member": "Mo(CH2CHCHCH2)2 + SiH2Cl2 → Mo(CH2CHCHCH2)2(SiH2Cl)Cl (Mo(CH2CHCHCH2)2 as a triplet)", "note": "Its own record has doubts.", "ωB97M-V": -124.0, "PW6B95-D3(BJ)": -136.5, "PBE0-D3(BJ)": -126.9, "r²SCAN-D4": -122.6}, {"member": "Mo(CH2CHCHCH2)2 + SiH2Cl2 → MoH(CH2CHCHCH2)2(SiHCl2) (Mo(CH2CHCHCH2)2 as a triplet)", "note": "Its own record has doubts.", "ωB97M-V": -184.8, "PW6B95-D3(BJ)": -193.5, "PBE0-D3(BJ)": -191.4, "r²SCAN-D4": -184.9}, {"member": "Mo(CH2CHCHCH2)2 + SiH4 → MoH(CH2CHCHCH2)2(SiH3) (Mo(CH2CHCHCH2)2 as a triplet)", "note": "Its own record has doubts.", "ωB97M-V": -144.2, "PW6B95-D3(BJ)": -150.3, "PBE0-D3(BJ)": -151.2, "r²SCAN-D4": -146.6}], "agreement": {"margin": 4.0, "all methods": {"on_each_member's_sign": {"agree": 12, "disagree": 0}, "on_each_pair's_order": {"agree": 60, "disagree": 3, "too_close_to_tell": 3}}, "PW6B95-D3(BJ) against ωB97M-V": {"on_each_member's_sign": {"agree": 12, "disagree": 0}, "on_each_pair's_order": {"agree": 63, "disagree": 1, "too_close_to_tell": 2}, "mean_difference": -6.98, "mean_absolute_difference_as_percent_of_the_mean_size": 5.4, "mean_absolute_difference_in_changes_between_members_as_percent_of_their_mean_size": 10.7}, "PBE0-D3(BJ) against ωB97M-V": {"on_each_member's_sign": {"agree": 12, "disagree": 0}, "on_each_pair's_order": {"agree": 63, "disagree": 0, "too_close_to_tell": 3}, "mean_difference": 0.6, "mean_absolute_difference_as_percent_of_the_mean_size": 2.9, "mean_absolute_difference_in_changes_between_members_as_percent_of_their_mean_size": 8.5}, "r²SCAN-D4 against ωB97M-V": {"on_each_member's_sign": {"agree": 12, "disagree": 0}, "on_each_pair's_order": {"agree": 61, "disagree": 1, "too_close_to_tell": 4}, "mean_difference": -5.29, "mean_absolute_difference_as_percent_of_the_mean_size": 7.0, "mean_absolute_difference_in_changes_between_members_as_percent_of_their_mean_size": 21.8}}}, {"quantity": "the enthalpy of the fastest path's highest saddle over the free reactants at 298 K, in kJ/mol", "methods_and_checks": ["Single points in def2-TZVPD in PySCF, on ωB97X-D3(BJ) structures (or in a few cases ωB97X-V's) that the learned potential OrbMol-v2 proposed, with harmonic thermal terms. Each is one reaction of free molecules in the gas, which was listed by rule, and the pair may react faster in another way. Against measurements on small molecules, ωB97M-V missed three of our five marks. Its reaction enthalpies are off by 7 kJ/mol on average (8%) in 27 cases with no transition metal, which passed, and by 20 (24%) in 14 with one, which missed. Its 16 rates of abstraction are off threefold on average, which passed. Its 12 other rates are off twentyfold, and their changes between like cases by 106%, which missed. The worst are its only two of transition metals: Ti(NMe2)4 with NH3 is ten million times too slow, for no known reason, and Fe(CO)4 with H2, which changes spin, 20,000 times too fast. Its 20 activation energies are off by 7 kJ/mol (42%), which missed. In that order CCSD(T), which lacks that Ti case, is off by 6%, 16%, elevenfold, eightfold and 21%. Four more cases have no calculated rate. Nearly all the rates are of silanes and germanes, and none is of Mo, W, Ru, Rh or Ir, nor of an exchange between centres, a silylation, an addition to an oxo or a transfer of O."], "members": [{"member": "Mo(CH2CHCHCH2)2 + CH3CH2I → Mo(CH2CHCHCH2)2(C2H5)I (Mo(CH2CHCHCH2)2 as a triplet)", "note": "Its own record has doubts.", "ωB97M-V": 5.4, "PW6B95-D3(BJ)": -5.9, "PBE0-D3(BJ)": 11.1, "r²SCAN-D4": 18.2}, {"member": "Mo(CH2CHCHCH2)2 + CH4 → MoH(CH2CHCHCH2)2(CH3) (Mo(CH2CHCHCH2)2 as a triplet)", "note": "Its own record has doubts.", "ωB97M-V": 12.7, "PW6B95-D3(BJ)": 13.3, "PBE0-D3(BJ)": 12.5, "r²SCAN-D4": 10.9}, {"member": "Mo(CH2CHCHCH2)2 + H2O → MoH(CH2CHCHCH2)2(OH) (Mo(CH2CHCHCH2)2 as a triplet)", "note": "Its own record has doubts.", "ωB97M-V": 62.3, "PW6B95-D3(BJ)": 55.2, "PBE0-D3(BJ)": 62.8, "r²SCAN-D4": 47.9}, {"member": "Mo(CH2CHCHCH2)2 + NH3 → MoH(CH2CHCHCH2)2(NH2) (Mo(CH2CHCHCH2)2 as a triplet)", "note": "Its own record has doubts.", "ωB97M-V": 18.5, "PW6B95-D3(BJ)": 8.7, "PBE0-D3(BJ)": 13.0, "r²SCAN-D4": 3.3}, {"member": "Mo(CH2CHCHCH2)2 + SiH2Cl2 → Mo(CH2CHCHCH2)2(SiH2Cl)Cl (Mo(CH2CHCHCH2)2 as a triplet)", "note": "Its own record has doubts.", "ωB97M-V": -100.5, "PW6B95-D3(BJ)": -121.8, "PBE0-D3(BJ)": -107.1, "r²SCAN-D4": -109.9}], "agreement": {"margin": 4.0, "all methods": {"on_each_member's_sign": {"agree": 3, "disagree": 1, "too_close_to_tell": 1}, "on_each_pair's_order": {"agree": 7, "disagree": 3}}, "PW6B95-D3(BJ) against ωB97M-V": {"on_each_member's_sign": {"agree": 4, "disagree": 1}, "on_each_pair's_order": {"agree": 9, "disagree": 1}, "mean_difference": -9.78, "mean_absolute_difference_as_percent_of_the_mean_size": 25.1, "mean_absolute_difference_in_changes_between_members_as_percent_of_their_mean_size": 14.2}, "PBE0-D3(BJ) against ωB97M-V": {"on_each_member's_sign": {"agree": 5, "disagree": 0}, "on_each_pair's_order": {"agree": 7, "disagree": 0, "too_close_to_tell": 3}, "mean_difference": -1.22, "mean_absolute_difference_as_percent_of_the_mean_size": 9.3, "mean_absolute_difference_in_changes_between_members_as_percent_of_their_mean_size": 9.0}, "r²SCAN-D4 against ωB97M-V": {"on_each_member's_sign": {"agree": 4, "disagree": 0, "too_close_to_tell": 1}, "on_each_pair's_order": {"agree": 7, "disagree": 3}, "mean_difference": -5.6, "mean_absolute_difference_as_percent_of_the_mean_size": 26.9, "mean_absolute_difference_in_changes_between_members_as_percent_of_their_mean_size": 20.3}}}]}